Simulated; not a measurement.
{"formula": "Sc2WRh5B2", "space_group": "P4/mbm", "property": "plasma frequency and Fermi velocity", "method": {"name": "r²SCAN", "program": "The DFT code and BoltzTraP2 26.3.1", "known_error": "In our tests on 28 metals, its plasma frequencies missed the measured ones by 13% in the median and were mostly too high, most of all in the magnets Fe and FeSn, at 1.7 and 2.6 times the measured."}, "notes": ["BoltzTraP2 interpolated the bands from 539 irreducible k-points. The sums over the Fermi surface are at 300 K, without spin–orbit coupling. The plasma frequency is Drude's, unscreened. All electrons are taken to have one mean free path λ, which isn't calculated. Correlations that make electrons heavier are left out."], "values": {"plasma_frequency_eV": 3.96, "rms_fermi_velocity_1e5_m_per_s": 3.73, "resistivity_times_mean_free_path_1e-16_ohm_m2": 12.4, "lowest_plasma_frequency_eV": 2.2, "highest_plasma_frequency_eV": 6.12, "resistivity_times_mean_free_path_along_best_axis_1e-16_ohm_m2": 5.49, "resistivity_times_mean_free_path_along_worst_axis_1e-16_ohm_m2": 33.0}, "structure": {"cell": {"a": 9.393, "c": 3.071}, "sites": [["Sc", "4g", 0.1761, 0.6761, 0], ["W", "2a", 0, 0, 0], ["Rh", "2c", 0, 0.5, 0.5], ["Rh", "8j", 0.0715, 0.2219, 0.5], ["B", "4g", 0.3797, 0.8797, 0]], "relaxed_in": "r²SCAN", "starting_structure": "a guess, made by putting other elements into a known structure and scaling its cell"}, "ground_state": {"method": "r²SCAN", "program": "dft", "energy_above_hull_meV_per_atom": 84, "magnetic_order": "none"}, "notes_on_the_results": {"notes": ["The plasma frequency is 2.20 eV in the ab plane and 6.12 along c, with a root mean square of 3.96. On their own k-mesh, these sums have 0.58 states per eV and atom at the Fermi level.", "The resistivity times λ is 33.0 × 10⁻¹⁶ Ω m² in the ab plane and 5.49 along c, with a harmonic mean of 12.4."]}, "run_times": {"this_property": ["r²SCAN single point with band energies, 7 runs (20 atoms, 162 k-points): from 6 s (bands at 45 k-points) to 67 s (bands at 320 k-points) on 16 vCPUs, summing to 3.5 min.", "BoltzTraP2, band interpolation and Boltzmann transport, 4 runs (20 atoms): from 4 s (12 bands, 45 irreducible k-points) to 5 s (13 bands, 539 irreducible k-points) on 4 vCPUs (Intel Xeon), summing to 17 s.", "Together these used 57 vCPU-minutes."]}}